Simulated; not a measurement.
{"formula": "Zn2AuGaTe4", "space_group": "I-42m", "property": "lattice thermal conductivity", "of": {"temperature_K": 300}, "method": {"name": "the phonons' Boltzmann equation with three-phonon, four-phonon and isotope scattering, and wave-like tunnelling between branches, on forces from r²SCAN+rVV10", "program": "The DFT code, phono3py 4.13 and FourPhonon 1.3, with our own scripts for the force constants", "known_error": "In our test of r²SCAN near 300 K on 44 crystals that are bonded in three dimensions, it lay typically 13% above single crystals' measured values and 50% above polycrystals', and one in ten was off by a factor of 2."}, "notes": ["The crystal is taken as perfectly ordered, and any mixing of its elements on one kind of site, as in a solid solution, would usually lower the conductivity, and greatly if their masses differ widely.", "The conductivity is a mean over directions, for the perfect lattice as it is at 0 K, whether or not that survives to this temperature.", "The force constants were fitted to the forces in 140 randomly displaced supercells, with Born charges found by perturbation theory with r²SCAN.", "The strongest bonds set the cubic forces' share, which says little of a loosely held atom.", "The carriers' medians are weighted by the heat that each mode carries, and that of the free path needn't be the product of the other two. These medians follow whichever modes still carry the heat, so more scattering can raise them.", "Branches are counted from the lowest at each wavevector.", "The phonons' mesh has 1,210 wavevectors, and a listed mode's share of the heat is that of all its equivalent wavevectors together. The modes nearest Γ also stand for the longer waves that the mesh misses, so their shares, and those of the lowest frequencies, depend on the mesh. The four-phonon rates are sampled at random, so the lifetime and share of a mode that is scattered mostly that way can be far off.", "Tunnelling between branches is in the conductivity, and is left out of the shares of the heat and of the medians.", "Wavevectors q are in the reciprocal axes of the conventional cell.", "The values leave out spin–orbit coupling.", "The remaining notes are on the crystal's structure and ground state.", "Without spin–orbit coupling, a narrow gap in r²SCAN+rVV10 of a compound of Sb, Te, Hg or Tl can be too wide as well as too narrow.", "With spin–orbit coupling a gap in r²SCAN+rVV10 is usually too narrow, so it needn't be nearer the real one than the gap without."], "structure": {"cell": {"a": 6.161, "c": 12.129}, "sites": [["Au", "2a", 0, 0, 0], ["Zn", "4d", 0, 0.5, 0.25], ["Ga", "2b", 0, 0, 0.5], ["Te", "8i", 0.2562, 0.2562, 0.1274]], "relaxed_in": "r²SCAN+rVV10", "starting_structure": "a guess, made by putting other elements into a known structure and scaling its cell"}, "values": {"conductivity_W_per_m_K": 1.6, "conductivity_by_axis_W_per_m_K": {"a": 1.7, "b": 1.7, "c": 1.4}, "isotopically_pure_conductivity_W_per_m_K": 1.6, "conductivity_in_100_nm_grains_W_per_m_K": 1.0, "conductivity_by_axis_within_one_100_nm_grain_W_per_m_K": {"a": 1.1, "b": 1.1, "c": 0.84}, "frequency_below_which_heat_is_carried_in_100_nm_grains_cm-1": {"50%": 47, "90%": 86}, "percent_of_heat_by_the_lowest_three_branches_in_100_nm_grains": 32, "lattice_thermal_diffusivity_mm2_per_s": 1.2, "isochoric_heat_capacity_MJ_per_m3_K": 1.39, "heat_carriers": {"median_free_path_nm": 20, "median_speed_km_per_s": 1.5, "median_lifetime_ps": 16, "percent_of_heat_capacity_that_carries_half_the_heat": 0.72}, "frequency_below_which_heat_is_carried_cm-1": {"50%": 25, "90%": 77}, "percent_of_heat_by_frequency_cm-1": {"0 to 10": 8, "10 to 20": 37, "20 to 30": 8, "30 to 40": 3, "40 to 50": 14, "50 to 60": 9, "60 to 70": 8, "70 to 80": 5, "80 to 90": 3, "over 90": 5}, "percent_of_heat_by_branch": {"1": 26, "2": 21, "3": 8, "4": 10, "5": 8, "6": 6, "7 to 24": 23}, "modes_that_carry_the_most_heat": [{"branch": 2, "at": "q = (1/11, 0, 0)", "equivalent_wavevectors": 4, "frequency_cm-1": 11, "speed_km_per_s": 2.0, "lifetime_ps": 310, "percent_of_heat": 8.2}, {"branch": 1, "at": "q = (1/11, 0, 1/5)", "equivalent_wavevectors": 8, "frequency_cm-1": 10, "speed_km_per_s": 1.4, "lifetime_ps": 230, "percent_of_heat": 5.5}, {"branch": 1, "at": "q = (1/11, 0, 0)", "equivalent_wavevectors": 4, "frequency_cm-1": 9, "speed_km_per_s": 1.9, "lifetime_ps": 210, "percent_of_heat": 5.4}, {"branch": 1, "at": "q = (1/11, 1/11, 0)", "equivalent_wavevectors": 4, "frequency_cm-1": 10, "speed_km_per_s": 1.4, "lifetime_ps": 250, "percent_of_heat": 2.9}, {"branch": 3, "at": "q = (1/11, 0, 0)", "equivalent_wavevectors": 4, "frequency_cm-1": 16, "speed_km_per_s": 3.2, "lifetime_ps": 40, "percent_of_heat": 2.8}, {"branch": 3, "at": "q = (0, 0, 1/5)", "equivalent_wavevectors": 2, "frequency_cm-1": 18, "speed_km_per_s": 3.1, "lifetime_ps": 63, "percent_of_heat": 2.4}, {"branch": 1, "at": "q = (1/11, 1/11, 1/5)", "equivalent_wavevectors": 8, "frequency_cm-1": 14, "speed_km_per_s": 1.4, "lifetime_ps": 98, "percent_of_heat": 2.2}, {"branch": 2, "at": "q = (1/11, 0, 1/5)", "equivalent_wavevectors": 8, "frequency_cm-1": 16, "speed_km_per_s": 1.9, "lifetime_ps": 48, "percent_of_heat": 2.1}], "heat_capacity_weighted_anharmonic_linewidth_percent_of_frequency": 3.3, "cubic_forces_at_classical_thermal_displacements_percent_of_harmonic": 22, "four_phonon_percent_of_heat_carrying_phonons_scattering": 28, "tunnelling_percent_of_conductivity": 6}, "ground_state": {"method": "r²SCAN+rVV10", "program": "dft", "energy_above_hull_meV_per_atom": 32, "magnetic_order": "none"}, "notes_on_the_results": {"notes": ["The conductivity would be 44% higher without four-phonon scattering, and unchanged in the relaxation-time approximation.", "Our own correction for the longest sound waves, which phono3py's mesh samples poorly, gives 14% of the conductivity.", "The grains' walls are taken to scatter every phonon. The conductivity in grains includes 0.09 W/(m K) of tunnelling, which was calculated again with the walls' scattering added to the modes' widths. The values by axis within one grain include tunnelling.", "Tunnelling isn't calculated again for the mean values without four-phonon scattering and with one isotope of each element, but is held at 0.09 W/(m K).", "By the fitted force constants, the lowest optical mode at Γ is 32 cm⁻¹, moving the atoms mostly perpendicular to c, with 47% of its kinetic energy on Au, 35% on Te and 18% on Zn; and the lowest mode of the waves that double the cell, at q = (1/2, 1/2, 0), is 27 cm⁻¹, moving the atoms mostly perpendicular to c, with 64% of its kinetic energy on Au and 30% on Te. Under 40 cm⁻¹ the fit can be off by tens of cm⁻¹, and can hide a weak instability. A mode can be low because its atoms are heavy, so these shares needn't show which atom is held most loosely.", "A separate calculation of its harmonic spectrum, by frozen waves, found no imaginary mode at its own wavevectors."]}, "run_times": {"this_property": ["Drawing of randomly displaced supercells: 1 s on 4 vCPUs (AMD EPYC).", "r²SCAN+rVV10 single point, 128 runs: from 6 s (24 atoms, 12 k-points) to 26 s (40 atoms, 16 k-points) on 16 vCPUs, summing to 27 min.", "r²SCAN+rVV10 single point, 16 runs (24 atoms, 9 k-points): 16 to 23 s each on 4 vCPUs (AMD EPYC), summing to 5.3 min.", "r²SCAN DFPT permittivity and Born charges with their ground state (8 atoms, 5×5×5 k-mesh, 7×7×7 k-mesh for the density and further k-points of its own for the field's response): 95 s on 16 vCPUs (AMD EPYC).", "phono3py and FourPhonon, phonon Boltzmann transport with three-phonon scattering and randomly sampled four-phonon processes, after a fit of force constants to given forces (8 atoms, 1,210 three-phonon q-points): 3.0 min on 16 vCPUs (AMD EPYC).", "Together these used 8.7 vCPU-hours."]}}